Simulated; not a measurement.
{"series": "Guests on Al's site in InAlP2 (P-4m2)", "what_changes": "the guest", "about": "These values are gathered from the members' own records, and the series may have further members that aren't given here. A pair of members is compared in the methods that have both. The methods disagree on it if two put it in opposite orders, each by more than any stated margin, and it's otherwise too close to tell if one is within that margin. Signs are counted likewise. A percentage is null where the mean size is within the margin. Agreement between methods doesn't show that they're right.", "quantities": [{"quantity": "formation energy from the elements at 0 K, with the Fermi level in mid-gap, in eV", "methods_and_checks": ["The guest comes from its element at 0 K, and any atom that it replaces returns to its own, so no compound limits their chemical potentials. The Fermi level is in the middle of HSE06's gap, and each method has its own lowest charge there. The elements have r²SCAN's structures and magnetic orders in each method, but for weak moments and moves worth under 0.05 eV, and any change that r²SCAN found in a larger supercell is added in each. Unless it's noted otherwise, the r²SCAN and rev-vdW-DF2 values are VASP's, shifted by our DFT code's difference from it on single points in r²SCAN. The HSE06 value comes from the same code and supercells as its levels, with no dispersion forces. The rev-vdW-DF2 value comes from single points in VASP on r²SCAN's structures and spins, at each charge within 0.5 eV of the lowest in r²SCAN. HSE06's and rev-vdW-DF2's formation energies haven't been checked against measurements."], "members": [{"member": "Li", "r²SCAN": 1.47, "rev-vdW-DF2": 1.25}, {"member": "Be", "r²SCAN": 0.99, "HSE06": 0.99, "rev-vdW-DF2": 0.73}, {"member": "B", "r²SCAN": 2.28, "HSE06": 2.31, "rev-vdW-DF2": 1.95}, {"member": "C", "r²SCAN": 5.58, "HSE06": 5.64, "rev-vdW-DF2": 5.01}, {"member": "Na", "r²SCAN": 2.42, "HSE06": 2.57, "rev-vdW-DF2": 2.39}, {"member": "Mg", "r²SCAN": 0.3, "HSE06": 0.38, "rev-vdW-DF2": 0.31}, {"member": "Si", "r²SCAN": 1.4, "HSE06": 1.4, "rev-vdW-DF2": 1.33}, {"member": "K", "note": "The charge in mid-gap is −1 in r²SCAN, −2 in HSE06. In HSE06 and DD-RSH-CAM a state came from a start with a further trapped hole, which r²SCAN wasn't given. It was also given starting structures that our other runs suggested, which other members may have lacked.", "r²SCAN": 3.58, "HSE06": 3.83}, {"member": "Ca", "r²SCAN": 0.3, "rev-vdW-DF2": 0.37}, {"member": "Sc", "note": "HSE06's value rests on elemental Sc, and a hybrid is poorly suited to a metal with partly filled d bands.", "r²SCAN": -0.59, "HSE06": -0.62, "rev-vdW-DF2": -0.35}, {"member": "Ti", "note": "HSE06's value rests on elemental Ti, and a hybrid is poorly suited to a metal with partly filled d bands.", "r²SCAN": 0.6, "HSE06": 0.39, "rev-vdW-DF2": 0.89}, {"member": "V", "note": "HSE06's value rests on elemental V, and a hybrid is poorly suited to a metal with partly filled d bands.", "r²SCAN": 1.02, "HSE06": 0.49, "rev-vdW-DF2": 1.55}, {"member": "Cr", "note": "The charge in mid-gap is 0 in r²SCAN, −1 in HSE06, 0 in rev-vdW-DF2. HSE06's value rests on elemental Cr, and a hybrid is poorly suited to a magnetic metal.", "r²SCAN": 1.74, "HSE06": 1.45, "rev-vdW-DF2": 2.03}, {"member": "Mn", "note": "HSE06's value rests on elemental Mn, and a hybrid is poorly suited to a magnetic metal. It has no larger supercell.", "r²SCAN": 0.83, "HSE06": 0.27, "rev-vdW-DF2": 1.46}, {"member": "Fe", "note": "HSE06's value rests on elemental Fe, and a hybrid is poorly suited to a magnetic metal.", "r²SCAN": 1.99, "HSE06": 1.3, "rev-vdW-DF2": 2.17}, {"member": "Co", "note": "HSE06's value rests on elemental Co, and a hybrid is poorly suited to a magnetic metal. It has no larger supercell.", "r²SCAN": 1.8, "HSE06": 1.04, "rev-vdW-DF2": 2.12}, {"member": "Ni", "note": "HSE06's value rests on elemental Ni, and a hybrid is poorly suited to a magnetic metal.", "r²SCAN": 1.96, "HSE06": 1.48, "rev-vdW-DF2": 2.05}, {"member": "Cu", "note": "The charge in mid-gap is −1 in r²SCAN, −2 in HSE06, −2 in rev-vdW-DF2. It has no larger supercell.", "r²SCAN": 2.42, "HSE06": 2.38, "rev-vdW-DF2": 2.12}, {"member": "Zn", "r²SCAN": 0.87, "HSE06": 0.86, "rev-vdW-DF2": 0.82}, {"member": "Ga", "r²SCAN": 0.5, "HSE06": 0.48, "rev-vdW-DF2": 0.54}, {"member": "Ge", "HSE06": 1.71}, {"member": "As", "r²SCAN": 3.15, "HSE06": 3.21, "rev-vdW-DF2": 2.76}, {"member": "Sr", "r²SCAN": 0.91, "HSE06": 1.0, "rev-vdW-DF2": 0.99}, {"member": "Y", "note": "HSE06's value rests on elemental Y, and a hybrid is poorly suited to a metal with partly filled d bands.", "r²SCAN": -0.51, "HSE06": -0.5, "rev-vdW-DF2": -0.21}, {"member": "Zr", "note": "HSE06's value rests on elemental Zr, and a hybrid is poorly suited to a metal with partly filled d bands.", "r²SCAN": 0.44, "HSE06": 0.55, "rev-vdW-DF2": 0.75}, {"member": "Nb", "note": "HSE06's value rests on elemental Nb, and a hybrid is poorly suited to a metal with partly filled d bands.", "r²SCAN": 1.78, "HSE06": 1.77, "rev-vdW-DF2": 2.21}, {"member": "Mo", "note": "The charge in mid-gap is +1 in r²SCAN, 0 in HSE06, 0 in rev-vdW-DF2. HSE06's value rests on elemental Mo, and a hybrid is poorly suited to a metal with partly filled d bands.", "r²SCAN": 2.77, "HSE06": 2.91, "rev-vdW-DF2": 3.03}, {"member": "Ru", "note": "HSE06's value rests on elemental Ru, and a hybrid is poorly suited to a metal with partly filled d bands.", "r²SCAN": 2.48, "HSE06": 2.3, "rev-vdW-DF2": 2.57}, {"member": "Rh", "note": "The charge in mid-gap is 0 in r²SCAN, −1 in HSE06, 0 in rev-vdW-DF2. HSE06's value rests on elemental Rh, and a hybrid is poorly suited to a metal with partly filled d bands.", "r²SCAN": 2.19, "HSE06": 1.91, "rev-vdW-DF2": 2.11}, {"member": "Pd", "note": "HSE06's value rests on elemental Pd, and a hybrid is poorly suited to a metal with partly filled d bands.", "r²SCAN": 2.28, "HSE06": 2.08, "rev-vdW-DF2": 2.08}, {"member": "Ag", "note": "The charge in mid-gap is −1 in r²SCAN, −2 in HSE06. It has no larger supercell.", "r²SCAN": 2.92, "HSE06": 2.89}, {"member": "Cd", "r²SCAN": 1.29, "HSE06": 1.32, "rev-vdW-DF2": 1.33}, {"member": "Sn", "r²SCAN": 1.56, "HSE06": 1.55, "rev-vdW-DF2": 1.58}, {"member": "Sb", "note": "The charge in mid-gap is +1 in r²SCAN, +1 in HSE06, 0 in rev-vdW-DF2.", "r²SCAN": 3.14, "HSE06": 3.18, "rev-vdW-DF2": 3.04}, {"member": "Ba", "r²SCAN": 1.54, "HSE06": 1.62, "rev-vdW-DF2": 1.49}, {"member": "La", "note": "HSE06's value rests on elemental La, and a hybrid is poorly suited to a metal with partly filled d bands.", "r²SCAN": -0.04, "HSE06": -0.05, "rev-vdW-DF2": 0.33}, {"member": "Ce", "note": "HSE06's value rests on elemental Ce, and a hybrid is poorly suited to a metal with partly filled d bands.", "r²SCAN": 0.08, "HSE06": -0.76, "rev-vdW-DF2": 0.8}, {"member": "Gd", "note": "The 4f electrons of Gd are held in the core, in the metal too, which may move all these values alike by some tenths of an eV. Its 4f electrons are held in the core.", "r²SCAN": -0.37, "HSE06": -0.35, "rev-vdW-DF2": -0.01}, {"member": "Er", "note": "The 4f electrons of Er are held in the core, in the metal too, which may move all these values alike by some tenths of an eV. Its 4f electrons are held in the core.", "r²SCAN": -0.5, "HSE06": -0.46, "rev-vdW-DF2": -0.13}, {"member": "Hf", "note": "HSE06's value rests on elemental Hf, and a hybrid is poorly suited to a metal with partly filled d bands.", "r²SCAN": 0.47, "HSE06": 0.57, "rev-vdW-DF2": 0.78}, {"member": "Ta", "note": "The charge in mid-gap is +1 in r²SCAN, 0 in HSE06, +1 in rev-vdW-DF2. HSE06's value rests on elemental Ta, and a hybrid is poorly suited to a metal with partly filled d bands.", "r²SCAN": 2.27, "HSE06": 2.32, "rev-vdW-DF2": 2.56}, {"member": "W", "note": "HSE06's value rests on elemental W, and a hybrid is poorly suited to a metal with partly filled d bands.", "r²SCAN": 3.37, "HSE06": 3.58, "rev-vdW-DF2": 3.59}, {"member": "Re", "note": "HSE06's value rests on elemental Re, and a hybrid is poorly suited to a metal with partly filled d bands.", "r²SCAN": 3.18, "HSE06": 3.25, "rev-vdW-DF2": 3.25}, {"member": "Ir", "note": "HSE06's value rests on elemental Ir, and a hybrid is poorly suited to a metal with partly filled d bands.", "r²SCAN": 2.4, "HSE06": 2.33, "rev-vdW-DF2": 2.37}, {"member": "Pt", "note": "HSE06's value rests on elemental Pt, and a hybrid is poorly suited to a metal with partly filled d bands.", "r²SCAN": 2.03, "HSE06": 1.88, "rev-vdW-DF2": 1.92}, {"member": "Pb", "r²SCAN": 2.34, "HSE06": 2.4, "rev-vdW-DF2": 2.48}, {"member": "Bi", "r²SCAN": 2.96, "HSE06": 3.03, "rev-vdW-DF2": 2.81}], "agreement": {"margin": 0.1, "all methods": {"on_each_member's_sign": {"agree": 43, "disagree": 1, "too_close_to_tell": 2}, "on_each_pair's_order": {"agree": 873, "disagree": 57, "too_close_to_tell": 101}}, "HSE06 against r²SCAN": {"on_each_member's_sign": {"agree": 42, "disagree": 0, "too_close_to_tell": 2}, "on_each_pair's_order": {"agree": 855, "disagree": 25, "too_close_to_tell": 66}, "mean_difference": -0.083, "mean_absolute_difference_as_percent_of_the_mean_size": 9.2, "mean_absolute_difference_in_changes_between_members_as_percent_of_their_mean_size": 17.5}, "rev-vdW-DF2 against r²SCAN": {"on_each_member's_sign": {"agree": 41, "disagree": 0, "too_close_to_tell": 3}, "on_each_pair's_order": {"agree": 831, "disagree": 24, "too_close_to_tell": 91}, "mean_difference": 0.0939, "mean_absolute_difference_as_percent_of_the_mean_size": 13.7, "mean_absolute_difference_in_changes_between_members_as_percent_of_their_mean_size": 21.9}}}, {"quantity": "its charge with the Fermi level in mid-gap", "methods_and_checks": ["Each member is one guest atom in a supercell at one k-point, corrected for the cell's size, and usually by a larger cell in r²SCAN, which in narrow gaps has four. With VASP its structures were searched for in PBEsol and relaxed in r²SCAN, with rVV10 where that is named. The hybrids HSE06 and DD-RSH-CAM, in our DFT code, start mainly from those and from each other's, and r²SCAN's levels are set against HSE06's band edges, so the three aren't independent. Spin–orbit coupling is left out. Where an element has several sites, members may be on different ones. A value that isn't settled is left out, and the members' own records have further doubts. On 104 measured levels r²SCAN was 14% of the gap off on average, which passed our mark. It missed on 3d metals on a site and in Ge. On 105 measured levels HSE06 was 13% of the gap off on average, which passed our mark. It missed on 3d metals on a site, on interstitials and in Ge. On 98 measured levels DD-RSH-CAM was 16% of the gap off on average, which passed our mark. It missed on 3d metals on a site, on interstitials, in Ge, on single acceptors, on interstitial hydrogen and on 3d metals. The tests of the method as it's run here weren't blind: the calculation, and our rules for which values count, were refined after results on those cases had been seen, though nothing was fitted to them. In earlier blind tests against measurement, all three passed our mark on hydrogen and missed it on single donors, and r²SCAN passed it on 3d metals and missed it on single acceptors. In the tallies, a charge of 0 or two equal charges count as too close to tell."], "members": [{"member": "Li", "r²SCAN": -2.0}, {"member": "Be", "r²SCAN": -1.0, "HSE06": -1.0}, {"member": "B", "r²SCAN": 0.0, "HSE06": 0.0, "DD-RSH-CAM": 0.0}, {"member": "C", "r²SCAN": 1.0, "HSE06": 1.0, "DD-RSH-CAM": 1.0}, {"member": "Na", "r²SCAN": -2.0, "HSE06": -2.0, "DD-RSH-CAM": -2.0}, {"member": "Mg", "r²SCAN": -1.0, "HSE06": -1.0, "DD-RSH-CAM": -1.0}, {"member": "Si", "r²SCAN": 1.0, "HSE06": 1.0, "DD-RSH-CAM": 1.0}, {"member": "K", "note": "In HSE06 and DD-RSH-CAM a state came from a start with a further trapped hole, which r²SCAN wasn't given. It was also given starting structures that our other runs suggested, which other members may have lacked.", "r²SCAN": -1.0, "HSE06": -2.0, "DD-RSH-CAM": -2.0}, {"member": "Ca", "r²SCAN": -1.0, "DD-RSH-CAM": -1.0}, {"member": "Sc", "r²SCAN": 0.0, "HSE06": 0.0, "DD-RSH-CAM": 0.0}, {"member": "Ti", "r²SCAN": 0.0, "HSE06": 0.0, "DD-RSH-CAM": 0.0}, {"member": "V", "r²SCAN": 0.0, "HSE06": 0.0, "DD-RSH-CAM": 0.0}, {"member": "Cr", "r²SCAN": 0.0, "HSE06": -1.0, "DD-RSH-CAM": -1.0}, {"member": "Mn", "note": "It has no larger supercell.", "r²SCAN": -1.0, "HSE06": -1.0, "DD-RSH-CAM": -1.0}, {"member": "Fe", "r²SCAN": -1.0, "HSE06": -1.0, "DD-RSH-CAM": -1.0}, {"member": "Co", "note": "It has no larger supercell.", "r²SCAN": -1.0, "HSE06": -1.0}, {"member": "Ni", "r²SCAN": -1.0, "HSE06": -1.0, "DD-RSH-CAM": -1.0}, {"member": "Cu", "note": "It has no larger supercell.", "r²SCAN": -1.0, "HSE06": -2.0}, {"member": "Zn", "r²SCAN": -1.0, "HSE06": -1.0, "DD-RSH-CAM": -1.0}, {"member": "Ga", "r²SCAN": 0.0, "HSE06": 0.0, "DD-RSH-CAM": 0.0}, {"member": "Ge", "HSE06": 1.0, "DD-RSH-CAM": 1.0}, {"member": "As", "r²SCAN": 0.0, "HSE06": 0.0, "DD-RSH-CAM": 0.0}, {"member": "Sr", "r²SCAN": -1.0, "HSE06": -1.0, "DD-RSH-CAM": -1.0}, {"member": "Y", "r²SCAN": 0.0, "HSE06": 0.0, "DD-RSH-CAM": 0.0}, {"member": "Zr", "r²SCAN": 1.0, "HSE06": 1.0, "DD-RSH-CAM": 1.0}, {"member": "Nb", "r²SCAN": 0.0, "HSE06": 0.0, "DD-RSH-CAM": 0.0}, {"member": "Mo", "r²SCAN": 1.0, "HSE06": 0.0, "DD-RSH-CAM": 0.0}, {"member": "Ru", "r²SCAN": 0.0, "HSE06": 0.0, "DD-RSH-CAM": 0.0}, {"member": "Rh", "r²SCAN": 0.0, "HSE06": -1.0, "DD-RSH-CAM": -1.0}, {"member": "Pd", "r²SCAN": -1.0, "HSE06": -1.0, "DD-RSH-CAM": -1.0}, {"member": "Ag", "note": "It has no larger supercell.", "r²SCAN": -1.0, "HSE06": -2.0, "DD-RSH-CAM": -2.0}, {"member": "Cd", "r²SCAN": -1.0, "HSE06": -1.0}, {"member": "Sn", "r²SCAN": 1.0, "HSE06": 1.0, "DD-RSH-CAM": 1.0}, {"member": "Sb", "r²SCAN": 1.0, "HSE06": 1.0, "DD-RSH-CAM": 1.0}, {"member": "Ba", "r²SCAN": -1.0, "HSE06": -1.0, "DD-RSH-CAM": -1.0}, {"member": "La", "r²SCAN": 0.0, "HSE06": 0.0, "DD-RSH-CAM": 0.0}, {"member": "Ce", "r²SCAN": 0.0, "HSE06": 0.0, "DD-RSH-CAM": 0.0}, {"member": "Gd", "note": "Its 4f electrons are held in the core.", "r²SCAN": 0.0, "HSE06": 0.0, "DD-RSH-CAM": 0.0}, {"member": "Er", "note": "Its 4f electrons are held in the core.", "r²SCAN": 0.0, "HSE06": 0.0, "DD-RSH-CAM": 0.0}, {"member": "Hf", "r²SCAN": 1.0, "HSE06": 1.0, "DD-RSH-CAM": 1.0}, {"member": "Ta", "r²SCAN": 1.0, "HSE06": 0.0, "DD-RSH-CAM": 0.0}, {"member": "W", "r²SCAN": 1.0, "HSE06": 1.0, "DD-RSH-CAM": 1.0}, {"member": "Re", "r²SCAN": 0.0, "HSE06": 0.0, "DD-RSH-CAM": 0.0}, {"member": "Ir", "r²SCAN": 0.0, "HSE06": 0.0, "DD-RSH-CAM": 0.0}, {"member": "Pt", "r²SCAN": -1.0, "HSE06": -1.0, "DD-RSH-CAM": -1.0}, {"member": "Pb", "r²SCAN": 1.0, "HSE06": 1.0, "DD-RSH-CAM": 1.0}, {"member": "Bi", "r²SCAN": 0.0, "HSE06": 0.0, "DD-RSH-CAM": 0.0}], "agreement": {"all methods": {"on_each_member's_sign": {"agree": 26, "disagree": 0, "too_close_to_tell": 20}, "on_each_pair's_order": {"agree": 643, "disagree": 0, "too_close_to_tell": 383}}, "HSE06 against r²SCAN": {"on_each_member's_sign": {"agree": 24, "disagree": 0, "too_close_to_tell": 20}, "on_each_pair's_order": {"agree": 584, "disagree": 0, "too_close_to_tell": 362}, "mean_difference": -0.159, "mean_absolute_difference_as_percent_of_the_mean_size": 25.9, "mean_absolute_difference_in_changes_between_members_as_percent_of_their_mean_size": 31.2}, "DD-RSH-CAM against r²SCAN": {"on_each_member's_sign": {"agree": 21, "disagree": 0, "too_close_to_tell": 20}, "on_each_pair's_order": {"agree": 502, "disagree": 0, "too_close_to_tell": 318}, "mean_difference": -0.146, "mean_absolute_difference_as_percent_of_the_mean_size": 25.0, "mean_absolute_difference_in_changes_between_members_as_percent_of_their_mean_size": 29.4}}}, {"quantity": "the distance from the guest to its nearest atom at that charge, in Å", "methods_and_checks": ["It is VASP's, in the first supercell, after a search in PBEsol, and wasn't checked against measurement. Each functional relaxes from the last one's structure, and stops once it's predicted to gain under 8 meV more (16 in r²SCAN, after its first step), so distances may be a few hundredths of an Å off its own minimum, or still the last one's."], "members": [{"member": "Li", "r²SCAN": 2.41}, {"member": "Be", "r²SCAN": 2.23}, {"member": "B", "r²SCAN": 2.08}, {"member": "C", "r²SCAN": 1.98}, {"member": "Na", "r²SCAN": 2.61}, {"member": "Mg", "r²SCAN": 2.5}, {"member": "Si", "r²SCAN": 2.3}, {"member": "K", "note": "In HSE06 and DD-RSH-CAM a state came from a start with a further trapped hole, which r²SCAN wasn't given. It was also given starting structures that our other runs suggested, which other members may have lacked.", "r²SCAN": 2.81}, {"member": "Ca", "r²SCAN": 2.71}, {"member": "Sc", "r²SCAN": 2.55}, {"member": "Ti", "r²SCAN": 2.45}, {"member": "V", "r²SCAN": 2.4}, {"member": "Cr", "r²SCAN": 2.37}, {"member": "Mn", "note": "It has no larger supercell.", "r²SCAN": 2.43}, {"member": "Fe", "r²SCAN": 2.35}, {"member": "Co", "note": "It has no larger supercell.", "r²SCAN": 2.33}, {"member": "Ni", "r²SCAN": 2.3}, {"member": "Cu", "note": "It has no larger supercell.", "r²SCAN": 2.32}, {"member": "Zn", "r²SCAN": 2.37}, {"member": "Ga", "r²SCAN": 2.4}, {"member": "As", "r²SCAN": 2.5}, {"member": "Sr", "r²SCAN": 2.82}, {"member": "Y", "r²SCAN": 2.65}, {"member": "Zr", "r²SCAN": 2.51}, {"member": "Nb", "r²SCAN": 2.47}, {"member": "Mo", "r²SCAN": 2.39}, {"member": "Ru", "r²SCAN": 2.3}, {"member": "Rh", "r²SCAN": 2.3}, {"member": "Pd", "r²SCAN": 2.37}, {"member": "Ag", "note": "It has no larger supercell.", "r²SCAN": 2.47}, {"member": "Cd", "r²SCAN": 2.55}, {"member": "Sn", "r²SCAN": 2.53}, {"member": "Sb", "r²SCAN": 2.6}, {"member": "Ba", "r²SCAN": 2.95}, {"member": "La", "r²SCAN": 2.79}, {"member": "Ce", "r²SCAN": 2.77}, {"member": "Gd", "note": "Its 4f electrons are held in the core.", "r²SCAN": 2.67}, {"member": "Er", "note": "Its 4f electrons are held in the core.", "r²SCAN": 2.63}, {"member": "Hf", "r²SCAN": 2.49}, {"member": "Ta", "r²SCAN": 2.43}, {"member": "W", "r²SCAN": 2.37}, {"member": "Re", "r²SCAN": 2.31}, {"member": "Ir", "r²SCAN": 2.3}, {"member": "Pt", "r²SCAN": 2.36}, {"member": "Pb", "r²SCAN": 2.61}, {"member": "Bi", "r²SCAN": 2.72}]}, {"quantity": "the donor level, at which it stops being positive, in eV below the conduction-band bottom", "methods_and_checks": ["Each member is one guest atom in a supercell at one k-point, corrected for the cell's size, and usually by a larger cell in r²SCAN, which in narrow gaps has four. With VASP its structures were searched for in PBEsol and relaxed in r²SCAN, with rVV10 where that is named. The hybrids HSE06 and DD-RSH-CAM, in our DFT code, start mainly from those and from each other's, and r²SCAN's levels are set against HSE06's band edges, so the three aren't independent. Spin–orbit coupling is left out. Where an element has several sites, members may be on different ones. A value that isn't settled is left out, and the members' own records have further doubts. On 104 measured levels r²SCAN was 14% of the gap off on average, which passed our mark. It missed on 3d metals on a site and in Ge. On 105 measured levels HSE06 was 13% of the gap off on average, which passed our mark. It missed on 3d metals on a site, on interstitials and in Ge. On 98 measured levels DD-RSH-CAM was 16% of the gap off on average, which passed our mark. It missed on 3d metals on a site, on interstitials, in Ge, on single acceptors, on interstitial hydrogen and on 3d metals. The tests of the method as it's run here weren't blind: the calculation, and our rules for which values count, were refined after results on those cases had been seen, though nothing was fitted to them. In earlier blind tests against measurement, all three passed our mark on hydrogen and missed it on single donors, and r²SCAN passed it on 3d metals and missed it on single acceptors. A level in the gap is never negative, so the tally of signs says nothing here."], "members": [{"member": "Be", "note": "None was found in r²SCAN and HSE06. It isn't settled in DD-RSH-CAM."}, {"member": "B", "note": "None was found in each method."}, {"member": "C", "r²SCAN": 1.02, "HSE06": 0.89, "DD-RSH-CAM": 0.96}, {"member": "Na", "note": "It is (+2/0) in HSE06 and DD-RSH-CAM. It isn't settled in r²SCAN.", "HSE06": 2.1, "DD-RSH-CAM": 2.08}, {"member": "Mg", "note": "None was found in each method."}, {"member": "Si", "note": "A hydrogen-like model gives it in HSE06. It isn't settled in r²SCAN.", "HSE06": 0.05, "DD-RSH-CAM": 0.05}, {"member": "K", "note": "It is (+4/0) in each method. In HSE06 and DD-RSH-CAM a state came from a start with a further trapped hole, which r²SCAN wasn't given. It was also given starting structures that our other runs suggested, which other members may have lacked.", "r²SCAN": 1.79, "HSE06": 1.74, "DD-RSH-CAM": 1.77}, {"member": "Ca", "note": "None is counted, though there may be one, in each method."}, {"member": "Sc", "note": "None was found in each method."}, {"member": "Ti", "r²SCAN": 1.27, "HSE06": 1.61, "DD-RSH-CAM": 1.85}, {"member": "V", "note": "None was found in HSE06 and DD-RSH-CAM.", "r²SCAN": 1.97}, {"member": "Cr", "note": "None was found in DD-RSH-CAM.", "r²SCAN": 1.78, "HSE06": 2.11}, {"member": "Mn", "note": "None was found in HSE06 and DD-RSH-CAM. It has no larger supercell.", "r²SCAN": 2.1}, {"member": "Fe", "note": "None was found in each method."}, {"member": "Co", "note": "None was found in HSE06. It isn't settled in DD-RSH-CAM. It has no larger supercell.", "r²SCAN": 2.08}, {"member": "Ni", "note": "None was found in HSE06 and DD-RSH-CAM.", "r²SCAN": 2.06}, {"member": "Cu", "note": "None was found in HSE06. It isn't settled in DD-RSH-CAM. It has no larger supercell.", "r²SCAN": 2.22}, {"member": "Zn", "note": "None was found in each method."}, {"member": "Ga", "note": "None was found in each method."}, {"member": "Ge", "note": "It isn't settled in r²SCAN.", "HSE06": 0.35, "DD-RSH-CAM": 0.37}, {"member": "As", "r²SCAN": 1.23, "HSE06": 1.2, "DD-RSH-CAM": 1.21}, {"member": "Sr", "r²SCAN": 2.22, "HSE06": 2.2, "DD-RSH-CAM": 2.21}, {"member": "Y", "note": "None was found in each method."}, {"member": "Zr", "note": "It rests on a trapped carrier's orbital in r²SCAN.", "r²SCAN": 0.82, "HSE06": 0.8, "DD-RSH-CAM": 0.83}, {"member": "Nb", "r²SCAN": 1.39, "HSE06": 1.48, "DD-RSH-CAM": 1.55}, {"member": "Mo", "r²SCAN": 1.02, "HSE06": 1.13, "DD-RSH-CAM": 1.24}, {"member": "Ru", "r²SCAN": 1.38, "HSE06": 1.5, "DD-RSH-CAM": 1.59}, {"member": "Rh", "r²SCAN": 1.66, "HSE06": 1.83, "DD-RSH-CAM": 1.9}, {"member": "Pd", "r²SCAN": 1.85, "HSE06": 2.0, "DD-RSH-CAM": 2.05}, {"member": "Ag", "note": "It is (+2/0) in DD-RSH-CAM. None was found in HSE06. It has no larger supercell.", "r²SCAN": 2.19, "DD-RSH-CAM": 2.28}, {"member": "Cd", "note": "None was found in r²SCAN and HSE06. It isn't settled in DD-RSH-CAM."}, {"member": "Sn", "note": "It isn't settled in r²SCAN.", "HSE06": 0.19, "DD-RSH-CAM": 0.23}, {"member": "Sb", "r²SCAN": 0.99, "HSE06": 0.99, "DD-RSH-CAM": 1.02}, {"member": "Ba", "note": "It is (+2/0) in HSE06 and DD-RSH-CAM. It isn't settled in r²SCAN.", "HSE06": 2.15, "DD-RSH-CAM": 2.19}, {"member": "La", "note": "None was found in each method."}, {"member": "Ce", "note": "None was found in HSE06 and DD-RSH-CAM.", "r²SCAN": 1.91}, {"member": "Gd", "note": "None was found in each method. Its 4f electrons are held in the core."}, {"member": "Er", "note": "None was found in each method. Its 4f electrons are held in the core."}, {"member": "Hf", "note": "It rests on a trapped carrier's orbital in r²SCAN.", "r²SCAN": 0.61, "HSE06": 0.52, "DD-RSH-CAM": 0.57}, {"member": "Ta", "r²SCAN": 1.13, "HSE06": 1.17, "DD-RSH-CAM": 1.23}, {"member": "W", "r²SCAN": 0.94, "HSE06": 0.99, "DD-RSH-CAM": 1.0}, {"member": "Re", "r²SCAN": 1.49, "HSE06": 1.56, "DD-RSH-CAM": 1.6}, {"member": "Ir", "r²SCAN": 1.53, "HSE06": 1.66, "DD-RSH-CAM": 1.72}, {"member": "Pt", "r²SCAN": 1.74, "HSE06": 1.86, "DD-RSH-CAM": 1.9}, {"member": "Pb", "r²SCAN": 0.88, "HSE06": 0.81, "DD-RSH-CAM": 0.81}, {"member": "Bi", "r²SCAN": 1.36, "HSE06": 1.35, "DD-RSH-CAM": 1.36}], "agreement": {"margin": 0.05, "all methods": {"on_each_member's_sign": {"agree": 26, "disagree": 0, "too_close_to_tell": 1}, "on_each_pair's_order": {"agree": 305, "disagree": 9, "too_close_to_tell": 26}}, "HSE06 against r²SCAN": {"on_each_member's_sign": {"agree": 21, "disagree": 0}, "on_each_pair's_order": {"agree": 186, "disagree": 6, "too_close_to_tell": 18}, "mean_difference": 0.0619, "mean_absolute_difference_as_percent_of_the_mean_size": 7.6, "mean_absolute_difference_in_changes_between_members_as_percent_of_their_mean_size": 29.3}, "DD-RSH-CAM against r²SCAN": {"on_each_member's_sign": {"agree": 21, "disagree": 0}, "on_each_pair's_order": {"agree": 181, "disagree": 7, "too_close_to_tell": 22}, "mean_difference": 0.102, "mean_absolute_difference_as_percent_of_the_mean_size": 9.0, "mean_absolute_difference_in_changes_between_members_as_percent_of_their_mean_size": 30.9}}}, {"quantity": "the acceptor level, at which it turns negative, in eV above the valence-band top", "methods_and_checks": ["Each member is one guest atom in a supercell at one k-point, corrected for the cell's size, and usually by a larger cell in r²SCAN, which in narrow gaps has four. With VASP its structures were searched for in PBEsol and relaxed in r²SCAN, with rVV10 where that is named. The hybrids HSE06 and DD-RSH-CAM, in our DFT code, start mainly from those and from each other's, and r²SCAN's levels are set against HSE06's band edges, so the three aren't independent. Spin–orbit coupling is left out. Where an element has several sites, members may be on different ones. A value that isn't settled is left out, and the members' own records have further doubts. On 104 measured levels r²SCAN was 14% of the gap off on average, which passed our mark. It missed on 3d metals on a site and in Ge. On 105 measured levels HSE06 was 13% of the gap off on average, which passed our mark. It missed on 3d metals on a site, on interstitials and in Ge. On 98 measured levels DD-RSH-CAM was 16% of the gap off on average, which passed our mark. It missed on 3d metals on a site, on interstitials, in Ge, on single acceptors, on interstitial hydrogen and on 3d metals. The tests of the method as it's run here weren't blind: the calculation, and our rules for which values count, were refined after results on those cases had been seen, though nothing was fitted to them. In earlier blind tests against measurement, all three passed our mark on hydrogen and missed it on single donors, and r²SCAN passed it on 3d metals and missed it on single acceptors. A level in the gap is never negative, so the tally of signs says nothing here."], "members": [{"member": "Be", "note": "It is probably shallower than is given in r²SCAN. A spread carrier makes it less sure in HSE06. It isn't settled in DD-RSH-CAM.", "r²SCAN": 0.1, "HSE06": 0.2}, {"member": "B", "note": "None was found in each method."}, {"member": "C", "r²SCAN": 1.54, "HSE06": 1.5, "DD-RSH-CAM": 1.61}, {"member": "Na", "note": "It isn't settled in r²SCAN.", "HSE06": 0.29, "DD-RSH-CAM": 0.38}, {"member": "Mg", "note": "It is probably shallower than is given in r²SCAN. A spread carrier makes it less sure in HSE06 and DD-RSH-CAM.", "r²SCAN": 0.07, "HSE06": 0.16, "DD-RSH-CAM": 0.27}, {"member": "Si", "note": "None is counted, though there may be one, in each method."}, {"member": "K", "note": "It isn't settled in r²SCAN. In HSE06 and DD-RSH-CAM a state came from a start with a further trapped hole, which r²SCAN wasn't given. It was also given starting structures that our other runs suggested, which other members may have lacked.", "HSE06": 0.73, "DD-RSH-CAM": 0.82}, {"member": "Ca", "note": "It rests on a trapped carrier's orbital in r²SCAN. It isn't settled in HSE06.", "r²SCAN": 0.3, "DD-RSH-CAM": 0.25}, {"member": "Sc", "note": "None was found in each method."}, {"member": "Ti", "r²SCAN": 1.74, "HSE06": 1.67, "DD-RSH-CAM": 1.69}, {"member": "V", "r²SCAN": 1.71, "HSE06": 1.54, "DD-RSH-CAM": 1.45}, {"member": "Cr", "r²SCAN": 1.17, "HSE06": 0.88, "DD-RSH-CAM": 0.66}, {"member": "Mn", "note": "It has no larger supercell.", "r²SCAN": 0.63, "HSE06": 0.32, "DD-RSH-CAM": 0.27}, {"member": "Fe", "r²SCAN": 1.11, "HSE06": 0.74, "DD-RSH-CAM": 0.83}, {"member": "Co", "note": "It isn't settled in DD-RSH-CAM. It has no larger supercell.", "r²SCAN": 0.52, "HSE06": 0.17}, {"member": "Ni", "r²SCAN": 0.7, "HSE06": 0.27, "DD-RSH-CAM": 0.12}, {"member": "Cu", "note": "It isn't settled in DD-RSH-CAM. It has no larger supercell.", "r²SCAN": 0.54, "HSE06": 0.34}, {"member": "Zn", "note": "It is probably shallower than is given in r²SCAN. A spread carrier makes it less sure in HSE06 and DD-RSH-CAM.", "r²SCAN": 0.1, "HSE06": 0.19, "DD-RSH-CAM": 0.29}, {"member": "Ga", "note": "None was found in each method."}, {"member": "Ge", "note": "It isn't settled in r²SCAN.", "HSE06": 2.09, "DD-RSH-CAM": 2.19}, {"member": "As", "r²SCAN": 2.06, "HSE06": 2.09, "DD-RSH-CAM": 2.12}, {"member": "Sr", "r²SCAN": 0.51, "HSE06": 0.35, "DD-RSH-CAM": 0.46}, {"member": "Y", "note": "None was found in each method."}, {"member": "Zr", "note": "It isn't settled in r²SCAN.", "HSE06": 2.13, "DD-RSH-CAM": 2.2}, {"member": "Nb", "r²SCAN": 2.15, "HSE06": 2.09, "DD-RSH-CAM": 2.17}, {"member": "Mo", "r²SCAN": 1.72, "HSE06": 1.72, "DD-RSH-CAM": 1.72}, {"member": "Ru", "r²SCAN": 1.45, "HSE06": 1.34, "DD-RSH-CAM": 1.32}, {"member": "Rh", "r²SCAN": 1.19, "HSE06": 1.08, "DD-RSH-CAM": 1.0}, {"member": "Pd", "r²SCAN": 0.9, "HSE06": 0.76, "DD-RSH-CAM": 0.82}, {"member": "Ag", "note": "It isn't settled in r²SCAN. It has no larger supercell.", "HSE06": 0.49, "DD-RSH-CAM": 0.57}, {"member": "Cd", "note": "It is probably shallower than is given in r²SCAN. A spread carrier makes it less sure in HSE06. It isn't settled in DD-RSH-CAM.", "r²SCAN": 0.1, "HSE06": 0.2}, {"member": "Sn", "note": "None is counted, though there may be one, in r²SCAN.", "HSE06": 2.2, "DD-RSH-CAM": 2.27}, {"member": "Sb", "r²SCAN": 2.1, "HSE06": 2.11, "DD-RSH-CAM": 2.16}, {"member": "Ba", "note": "It rests on a trapped carrier's orbital in r²SCAN.", "r²SCAN": 0.84, "HSE06": 0.67, "DD-RSH-CAM": 0.77}, {"member": "La", "note": "None was found in each method."}, {"member": "Ce", "note": "None was found in each method."}, {"member": "Gd", "note": "None was found in each method. Its 4f electrons are held in the core."}, {"member": "Er", "note": "None was found in each method. Its 4f electrons are held in the core."}, {"member": "Hf", "note": "None is counted, though there may be one, in r²SCAN and HSE06.", "DD-RSH-CAM": 2.34}, {"member": "Ta", "r²SCAN": 2.24, "HSE06": 2.19, "DD-RSH-CAM": 2.26}, {"member": "W", "r²SCAN": 1.81, "HSE06": 1.84, "DD-RSH-CAM": 1.92}, {"member": "Re", "r²SCAN": 1.82, "HSE06": 1.8, "DD-RSH-CAM": 1.86}, {"member": "Ir", "r²SCAN": 1.32, "HSE06": 1.26, "DD-RSH-CAM": 1.32}, {"member": "Pt", "r²SCAN": 1.0, "HSE06": 0.89, "DD-RSH-CAM": 0.96}, {"member": "Pb", "r²SCAN": 1.8, "HSE06": 1.8, "DD-RSH-CAM": 1.9}, {"member": "Bi", "note": "None was found in r²SCAN and HSE06.", "DD-RSH-CAM": 2.32}], "agreement": {"margin": 0.05, "all methods": {"on_each_member's_sign": {"agree": 35, "disagree": 0}, "on_each_pair's_order": {"agree": 501, "disagree": 14, "too_close_to_tell": 46}}, "DD-RSH-CAM against HSE06": {"on_each_member's_sign": {"agree": 30, "disagree": 0}, "on_each_pair's_order": {"agree": 398, "disagree": 6, "too_close_to_tell": 31}, "mean_difference": 0.0397, "mean_absolute_difference_as_percent_of_the_mean_size": 6.5, "mean_absolute_difference_in_changes_between_members_as_percent_of_their_mean_size": 9.9}, "r²SCAN against HSE06": {"on_each_member's_sign": {"agree": 28, "disagree": 0}, "on_each_pair's_order": {"agree": 346, "disagree": 3, "too_close_to_tell": 29}, "mean_difference": 0.0989, "mean_absolute_difference_as_percent_of_the_mean_size": 12.2, "mean_absolute_difference_in_changes_between_members_as_percent_of_their_mean_size": 20.0}}}]}